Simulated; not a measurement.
{"formula": "BaNi5Ge2", "space_group": "Immm", "property": "Bader charges", "method": {"name": "r²SCAN, with Bader's analysis of the density", "program": "our DFT code", "known_error": "In our tests on over 100 crystals, our DFT code's and VASP's mean charges of an element differed by 0.01 e in the median, and by about 0.3 e at most, in perchlorates, where our DFT code's match a calculation with all the electrons."}, "notes": ["A Bader charge is not an oxidation state: in a salt it's usually smaller, and in an alloy it also counts how the atoms share the space.", "Our own script averages the atoms' charges, and gives any maximum of the density on a bond between two like atoms of a non-metal or metalloid to those atoms.", "Electrons between the atoms, as in an electride, count as an atom's unless the density has a maximum there."], "values": {"mean_charges_e": {"Ba": 1.15, "Ni": -0.17, "Ge": -0.15}, "mean_basin_volumes_Å3": {"Ba": 22.8, "Ni": 14.0, "Ge": 15.3}}, "structure": {"cell": {"a": 3.773, "b": 6.707, "c": 9.765}, "sites": [["Ba", "2a", 0, 0, 0], ["Ni", "2d", 0.5, 0, 0.5], ["Ni", "8l", 0, 0.1825, 0.3438], ["Ge", "4j", 0.5, 0, 0.2648]], "relaxed_in": "r²SCAN", "starting_structure": "a guess, made by putting other elements into a known structure and scaling its cell"}, "ground_state": {"method": "r²SCAN", "program": "our DFT code", "energy_above_hull_meV_per_atom": 161, "magnetic_order": "none"}, "run_times": {"this_property": ["Our DFT code, r²SCAN single point with Bader charges (8 atoms, 675 k-points): 43 s on 4 vCPUs (AMD EPYC)."]}}